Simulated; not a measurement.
{"material": "Pmc2₁ AlInN₂(110) [wurtzite (10-10)] on P-3m1 Ag₂BaS₂(10-11)", "family": "junctions of semiconductors and insulators", "design": {"substrate": "Ag2BaS2", "film": "AlInN2", "fit": 1}, "method": "One abrupt interface between two stoichiometric slabs in vacuum, at 0 K, with the film strained to the substrate. Indices are on the axes of each space group's standard setting. Each crystal was relaxed beforehand in r²SCAN+rVV10 in VASP. The learned potential PET-MAD ranked its faces and endings, and with D3 chose the arrangement, and but for magnetic metals and some other magnets set the film's thinning and inner displacements and each slab's far face, which DFT holds as they are. r²SCAN+rVV10 in our DFT code (PAW, 480 eV, dipole correction) relaxed up to 6 Å on each side of the interface, and the same atoms of each slab alone, for up to three pairs of endings. The values are those of the pair with the highest work of separation less the cost of its two cuts, which is the potential's less what the bare slabs gain in DFT. Band edges are those of the unstrained bulk crystals in HSE06, plus any spin–orbit shift from r²SCAN in VASP, lined up by the atoms' potentials in each slab's middle, and followed to the interface along any field there.", "check_against_measurements": {"summary": "The valence offsets were compared with published measurements on 103 pairs, whatever face was measured, and the conduction offsets on 40, many of them derived from measured gaps. They were 0.91 and 0.93 eV off (root mean square). Half of the valence offsets were within 0.38 eV, but 19 missed by over 1 eV, and the worst by 3.9 eV. Sorted afterwards, those with a face that is said to be made neutral by a partly filled plane, or with a warning of a field, did no better than predicting no change, and those with a gap of over 6 eV were about 1.2 eV off. The work and the dipole are unchecked. About a fifth of the library was added after this comparison: most of its magnets, ordered alloys and semimetals, every crystal of over 24 atoms, and those with Pr, Nd or a noble gas.", "properties": {"valence offset": {"bar": "missed, with a mean error in a change of 0.92 eV, against a bar of 0.35 and 1.76 for predicting no change", "least_change_taken_as_resolved": "0.95 eV"}, "conduction offset": {"bar": "missed, with a mean error in a change of 0.70 eV, against a bar of 0.35 and 1.42 for predicting no change", "least_change_taken_as_resolved": "0.95 eV"}}}, "warnings": ["AlInN₂ is a small ordered cell, which stands for a crystal whose mixed atoms are usually disordered. Its gap and band edges may differ from a random one's by a few tenths of an eV.", "Nothing tests how far the two crystals would react in time, or whether this interface could be grown. Other faces, endings or oxygen contents can give very different values."], "substrate": {"formula": "Ag2BaS2", "space_group": "P-3m1", "lattice_lengths_A": [4.353, 4.353, 7.203], "face": "(10-11)", "cells_in_the_ending": 1, "outer_planes_before_relaxing": "Ag, BaS at 0.8 Å, S at 1.2 Å, Ag at 1.9 Å", "on_the_relaxed_bare_face": "each element's outermost atom lies at a depth of 0.0 Å for S, 0.2 Å for Ag and 0.3 Å for Ba", "hse06_gap_eV": 1.99, "r2scan_rvv10_gap_without_spin_orbit_coupling_eV": 1.36, "spin_orbit_coupling_included": true, "bare_ionisation_energy_eV": 4.83, "bare_electron_affinity_eV": 2.84}, "film": {"formula": "AlInN2", "space_group": "Pmc2_1", "lattice_lengths_A": [3.288, 5.762, 5.368], "face": "(110)", "cells_in_the_ending": 1, "outer_planes_before_relaxing": "AlInN₂, AlInN₂ at 1.0 Å, AlInN₂ at 2.9 Å", "on_the_relaxed_bare_face": "each element's outermost atom lies at a depth of 0.0 Å for N, 0.0 Å for In and 0.3 Å for Al", "note": "The lattice lengths are the unstrained crystal's, and the bare levels the strained film's.", "hse06_gap_eV": 2.51, "r2scan_rvv10_gap_without_spin_orbit_coupling_eV": 1.75, "spin_orbit_coupling_included": true, "bare_ionisation_energy_eV": 6.05, "bare_electron_affinity_eV": 3.53}, "fit": "2 cells of AlInN₂(110) on 2 of Ag₂BaS₂(10-11), with [1-1-1] along [2-1-1-3], in 70.8 Å² and 182 atoms; the film is strained by +2.9% and −3.4% in the plane and +0.1% along its normal", "values": {"valence_offset_eV": -0.32, "conduction_offset_eV": 0.21, "work_of_separation_J_per_m2": 1.1, "shortest_distance_across_A": 2.22, "interface_dipole_eV": 0.9, "alignment": "straddling (type I), with the lower conduction edge in Ag₂BaS₂ and the higher valence edge in Ag₂BaS₂"}, "standard_errors": {}, "definitions": {"valence_offset_eV": "The film's valence edge less the substrate's.", "conduction_offset_eV": "The film's conduction edge less the substrate's.", "work_of_separation_J_per_m2": "The energy to part the interface into two relaxed slabs, with the film still strained.", "shortest_distance_across_A": "The shortest distance between an atom of the substrate and one of the film.", "interface_dipole_eV": "How far joining raises the film's levels against the substrate's, from where a common vacuum level puts them."}, "search": ["the learned potential PET-MAD, with D3's dispersion, relaxed 32 placings, and has a work of separation of 1.07 J/m² for this one", "Ag₂BaS₂ ends, before relaxing and in one cell of its face, in Ag, BaS at 0.8 Å, S at 1.2 Å, Ag at 1.9 Å", "AlInN₂ ends, before relaxing and in one cell of its face, in AlInN₂, AlInN₂ at 1.0 Å, AlInN₂ at 2.9 Å", "AlInN₂'s indices are on its ordered cell's axes, and its (110) is the (10-10) face of its parent wurtzite"], "other_endings": [], "bonding": "shortest distance across 2.22 Å (N–Ag, the film's atom first); contacts within 1.17 times their covalent radii and 0.7 Å of both atoms' shortest: N–Ag 2.8 per nm² at 2.22–2.32 Å, Al–S 1.4 per nm² at 2.42 Å, In–Ag 1.4 per nm² at 2.67 Å, In–S 1.4 per nm² at 2.67 Å, N–Ba 2.8 per nm² at 2.70–2.89 Å, Al–Ag 1.4 per nm² at 2.82 Å, Al–Ba 1.4 per nm² at 3.45 Å", "structure": {"cell_A": [[2.176, 8.13, 0.0], [-8.705, 0.0, 0.0], [0.0, 0.0, 56.0]], "symbols": "Ag S Ba S Ag Ag S Ba S Ag Ag S Ba S Ag Ag S Ba S Ag Ag S Ba S Ag Ag S Ba S Ag Ag S Ba S Ag Ag S Ba S Ag Ag S Ba S Ag Ag S Ba S Ag Ag S Ba S Ag Ag S Ba S Ag Ag S Ba S Ag Ag S Ba S Ag N In Al N N Al In N N In Al N N Al In N N In Al N N Al In N N In Al N N Al In N N In Al N N Al In N N In Al N N Al In N N In Al N N Al In N N In Al N N Al In N N In Al N N Al In N N In Al N N Al In N N In Al N N Al In N N In Al N N Al In N N In Al N N Al In N N In Al N N Al In N", "substrate_atoms": 70, "positions_from_the_learned_potential_A": [[-4.35, 2.37, 7.56], [-2.18, 3.65, 7.37], [-4.35, 5.8, 7.63], [-2.18, 7.98, 8.0], [-2.18, 1.09, 8.88], [-2.18, 3.97, 9.97], [-4.35, 5.31, 10.76], [-2.18, 7.5, 11.08], [-2.18, 1.63, 11.39], [-4.35, 2.96, 12.05], [-4.35, 5.7, 13.45], [-2.18, 7.05, 14.17], [-2.18, 1.14, 14.42], [-4.35, 3.35, 14.68], [-2.18, 4.71, 15.39], [-2.18, 7.45, 16.79], [-2.18, 0.67, 17.51], [-4.35, 2.89, 17.76], [-2.18, 5.1, 18.02], [-4.35, 6.45, 18.73], [-2.18, 1.07, 20.13], [-4.35, 2.42, 20.84], [-2.18, 4.63, 21.1], [-4.35, 6.85, 21.36], [-4.35, 0.07, 22.07], [-4.35, 2.81, 23.47], [-2.16, 4.11, 24.11], [-4.36, 6.35, 24.47], [-4.4, 0.49, 24.79], [-2.13, 1.74, 25.39], [-2.09, 4.77, 26.5], [-4.27, 5.52, 27.55], [-4.57, 0.16, 27.94], [-1.92, 1.68, 27.99], [-3.46, 3.58, 28.83], [-0.0, 2.37, 7.56], [-6.53, 3.65, 7.37], [-0.0, 5.8, 7.63], [-6.53, 7.98, 8.0], [-6.53, 1.09, 8.88], [-6.53, 3.97, 9.97], [-0.0, 5.31, 10.76], [-6.53, 7.5, 11.08], [-6.53, 1.63, 11.39], [0.0, 2.96, 12.05], [-0.0, 5.7, 13.45], [-6.53, 7.05, 14.17], [-6.53, 1.14, 14.42], [-0.0, 3.35, 14.68], [-6.53, 4.71, 15.39], [-6.53, 7.45, 16.79], [-6.53, 0.67, 17.51], [0.0, 2.89, 17.76], [-6.53, 5.1, 18.02], [0.0, 6.45, 18.73], [-6.53, 1.07, 20.13], [0.0, 2.42, 20.84], [-6.53, 4.63, 21.1], [-0.0, 6.85, 21.36], [0.0, 0.07, 22.07], [-0.0, 2.81, 23.47], [-6.54, 4.18, 24.2], [0.02, 6.45, 24.46], [0.06, 0.42, 24.76], [-6.58, 1.81, 25.31], [-6.73, 4.35, 26.84], [-0.09, 6.09, 27.47], [-6.24, 7.78, 28.13], [-6.74, 2.44, 28.48], [-0.5, 3.78, 28.48], [-3.54, 5.42, 48.54], [-2.18, 3.87, 48.56], [0.56, 5.98, 48.29], [-0.4, 7.41, 48.63], [-3.13, 2.13, 47.85], [-1.86, 0.74, 47.78], [-7.7, 2.85, 47.82], [-0.35, 4.52, 47.64], [-4.92, 4.44, 45.84], [-3.45, 2.83, 45.78], [-0.72, 4.91, 45.76], [-1.78, 6.43, 45.75], [0.96, 5.23, 44.98], [-6.48, 3.84, 44.88], [-0.38, 1.84, 44.89], [-1.69, 3.57, 44.81], [-0.8, 7.51, 43.02], [0.63, 5.88, 42.98], [-2.05, 3.92, 42.94], [-3.13, 5.44, 42.87], [-0.38, 4.23, 42.12], [-7.81, 2.86, 42.03], [-1.75, 0.87, 42.01], [-3.05, 2.59, 41.96], [-2.14, 6.51, 40.16], [-0.7, 4.88, 40.12], [-3.39, 2.92, 40.09], [-4.46, 4.44, 40.01], [-1.72, 3.23, 39.26], [-0.44, 1.86, 39.17], [-6.35, 3.93, 39.15], [1.06, 5.66, 39.1], [-3.47, 5.51, 37.3], [-2.04, 3.88, 37.26], [0.72, 5.99, 37.23], [-0.36, 7.51, 37.16], [-3.05, 2.23, 36.4], [-1.78, 0.86, 36.31], [-7.68, 2.93, 36.29], [-0.28, 4.66, 36.24], [-4.83, 4.49, 34.46], [-3.37, 2.86, 34.39], [-0.6, 4.99, 34.38], [-1.7, 6.51, 34.29], [1.03, 5.32, 33.51], [-6.41, 3.95, 33.48], [-0.29, 1.91, 33.4], [-1.58, 3.64, 33.46], [-0.62, 7.59, 31.62], [0.75, 5.89, 31.42], [-1.91, 4.0, 31.61], [-3.04, 5.48, 31.51], [-0.29, 4.21, 30.72], [-7.67, 2.94, 30.67], [-1.74, 1.06, 30.59], [-3.02, 2.71, 30.84], [-0.27, 1.35, 48.54], [-5.44, 7.93, 48.56], [-4.88, 1.91, 48.29], [-5.84, 3.35, 48.63], [-6.39, 6.2, 47.85], [-5.12, 4.81, 47.78], [-2.26, 6.91, 47.82], [-5.79, 0.45, 47.64], [-1.65, 0.37, 45.84], [-6.72, 6.89, 45.78], [-6.16, 0.84, 45.76], [-7.22, 2.37, 45.75], [-4.48, 1.16, 44.98], [-1.04, 7.91, 44.88], [-3.65, 5.91, 44.89], [-4.96, 7.63, 44.81], [-6.24, 3.44, 43.02], [-4.81, 1.81, 42.98], [-5.32, 7.99, 42.94], [0.14, 1.38, 42.87], [-5.82, 0.16, 42.12], [-2.37, 6.93, 42.03], [-5.01, 4.93, 42.01], [-6.31, 6.66, 41.96], [-7.58, 2.45, 40.16], [-6.14, 0.82, 40.12], [-6.65, 6.99, 40.09], [-1.2, 0.38, 40.01], [-4.98, 7.29, 39.26], [-3.71, 5.93, 39.17], [-0.91, 8.0, 39.15], [-4.39, 1.59, 39.1], [-0.21, 1.45, 37.3], [-5.3, 7.95, 37.26], [-4.72, 1.93, 37.23], [-5.8, 3.45, 37.16], [-6.32, 6.29, 36.4], [-5.04, 4.93, 36.31], [-2.24, 7.0, 36.29], [-5.72, 0.6, 36.24], [-1.53, 0.47, 34.44], [-6.65, 6.95, 34.39], [-6.06, 0.93, 34.39], [-7.14, 2.44, 34.29], [-4.41, 1.21, 33.53], [-0.91, 8.02, 33.51], [-3.62, 5.96, 33.54], [-4.86, 7.73, 33.39], [-6.15, 3.53, 31.63], [-4.83, 1.86, 31.52], [-5.17, 8.0, 31.49], [0.24, 1.38, 31.34], [-5.69, 0.14, 30.58], [-2.31, 7.07, 31.15], [-4.93, 5.0, 30.57], [-6.16, 6.69, 30.59]], "relaxed_positions_A": [[-4.35, 2.37, 7.56], [-2.18, 3.65, 7.37], [-4.35, 5.8, 7.63], [-2.18, 7.98, 8.0], [-2.18, 1.09, 8.88], [-2.18, 3.97, 9.97], [-4.35, 5.31, 10.76], [-2.18, 7.5, 11.08], [-2.18, 1.63, 11.39], [-4.35, 2.96, 12.05], [-4.35, 5.7, 13.45], [-2.18, 7.05, 14.17], [-2.18, 1.14, 14.42], [-4.35, 3.35, 14.68], [-2.18, 4.71, 15.39], [-2.18, 7.45, 16.79], [-2.18, 0.67, 17.51], [-4.35, 2.89, 17.76], [-2.18, 5.1, 18.02], [-4.35, 6.45, 18.73], [-2.18, 1.07, 20.13], [-4.35, 2.42, 20.84], [-2.18, 4.63, 21.1], [-4.35, 6.85, 21.36], [-4.35, 0.07, 22.07], [-4.35, 2.81, 23.47], [-2.16, 4.12, 24.12], [-4.36, 6.35, 24.47], [-4.39, 0.49, 24.77], [-2.12, 1.77, 25.36], [-2.1, 4.77, 26.53], [-4.29, 5.51, 27.53], [-4.56, 0.21, 27.93], [-1.9, 1.68, 27.98], [-3.43, 3.59, 28.85], [-0.0, 2.37, 7.56], [-6.53, 3.65, 7.37], [-0.0, 5.8, 7.63], [-6.53, 7.98, 8.0], [-6.53, 1.09, 8.88], [-6.53, 3.97, 9.97], [-0.0, 5.31, 10.76], [-6.53, 7.5, 11.08], [-6.53, 1.63, 11.39], [0.0, 2.96, 12.05], [0.0, 5.7, 13.45], [-6.53, 7.05, 14.17], [-6.53, 1.14, 14.42], [0.0, 3.35, 14.68], [-6.53, 4.71, 15.39], [-6.53, 7.45, 16.79], [-6.53, 0.67, 17.51], [0.0, 2.89, 17.76], [-6.53, 5.1, 18.02], [0.0, 6.45, 18.73], [-6.53, 1.07, 20.13], [0.0, 2.42, 20.84], [-6.53, 4.63, 21.1], [0.0, 6.85, 21.36], [0.0, 0.07, 22.07], [0.0, 2.81, 23.47], [-6.55, 4.19, 24.2], [0.02, 6.45, 24.47], [0.06, 0.42, 24.76], [-6.56, 1.79, 25.2], [-6.79, 4.3, 26.79], [-0.09, 6.11, 27.48], [-6.21, 7.79, 28.14], [-6.71, 2.47, 28.51], [-0.48, 3.78, 28.45], [-3.54, 5.43, 48.55], [-2.18, 3.88, 48.57], [0.55, 5.99, 48.3], [-0.41, 7.43, 48.64], [-3.13, 2.14, 47.86], [-1.86, 0.75, 47.79], [-7.7, 2.86, 47.83], [-0.35, 4.53, 47.65], [-4.92, 4.45, 45.85], [-3.46, 2.84, 45.79], [-0.72, 4.92, 45.77], [-1.78, 6.45, 45.76], [0.96, 5.24, 44.99], [-6.48, 3.86, 44.89], [-0.38, 1.86, 44.9], [-1.69, 3.58, 44.82], [-0.8, 7.52, 43.03], [0.63, 5.89, 42.99], [-2.05, 3.93, 42.96], [-3.13, 5.46, 42.88], [-0.38, 4.24, 42.13], [-7.81, 2.87, 42.04], [-1.75, 0.88, 42.02], [-3.05, 2.6, 41.97], [-2.14, 6.52, 40.17], [-0.7, 4.89, 40.13], [-3.39, 2.94, 40.1], [-4.46, 4.46, 40.02], [-1.72, 3.24, 39.27], [-0.45, 1.87, 39.18], [-6.35, 3.94, 39.16], [1.05, 5.67, 39.11], [-3.48, 5.52, 37.31], [-2.04, 3.89, 37.28], [0.71, 6.0, 37.24], [-0.36, 7.52, 37.17], [-3.06, 2.24, 36.41], [-1.78, 0.88, 36.32], [-7.69, 2.95, 36.3], [-0.28, 4.67, 36.25], [-4.83, 4.5, 34.47], [-3.38, 2.86, 34.39], [-0.6, 5.0, 34.39], [-1.7, 6.52, 34.3], [1.03, 5.33, 33.52], [-6.4, 3.96, 33.48], [-0.29, 1.93, 33.39], [-1.59, 3.66, 33.46], [-0.63, 7.6, 31.63], [0.74, 5.89, 31.43], [-1.92, 4.0, 31.6], [-3.05, 5.48, 31.51], [-0.3, 4.2, 30.72], [-7.67, 2.95, 30.68], [-1.74, 1.06, 30.57], [-3.02, 2.7, 30.84], [-0.27, 1.36, 48.55], [-5.44, 7.94, 48.57], [-4.89, 1.93, 48.3], [-5.85, 3.36, 48.64], [-6.39, 6.21, 47.86], [-5.13, 4.82, 47.79], [-2.26, 6.93, 47.83], [-5.79, 0.46, 47.65], [-1.66, 0.39, 45.85], [-6.72, 6.91, 45.79], [-6.16, 0.86, 45.77], [-7.22, 2.38, 45.76], [-4.48, 1.17, 44.99], [-1.04, 7.92, 44.89], [-3.65, 5.92, 44.9], [-4.96, 7.65, 44.82], [-6.24, 3.46, 43.03], [-4.81, 1.83, 42.99], [-5.32, 8.0, 42.96], [0.14, 1.39, 42.88], [-5.82, 0.17, 42.13], [-2.37, 6.94, 42.04], [-5.01, 4.94, 42.02], [-6.32, 6.67, 41.97], [-7.58, 2.46, 40.17], [-6.15, 0.83, 40.13], [-6.65, 7.0, 40.1], [-1.2, 0.39, 40.02], [-4.98, 7.31, 39.27], [-3.71, 5.94, 39.18], [-0.91, 8.01, 39.16], [-4.39, 1.61, 39.11], [-0.21, 1.46, 37.31], [-5.31, 7.96, 37.28], [-4.73, 1.94, 37.24], [-5.8, 3.46, 37.17], [-6.32, 6.31, 36.41], [-5.05, 4.94, 36.32], [-2.24, 7.01, 36.3], [-5.72, 0.61, 36.25], [-1.53, 0.48, 34.45], [-6.65, 6.96, 34.39], [-6.06, 0.93, 34.39], [-7.14, 2.45, 34.3], [-4.41, 1.21, 33.54], [-0.91, 8.03, 33.51], [-3.62, 5.97, 33.53], [-4.87, 7.74, 33.4], [-6.14, 3.55, 31.64], [-4.83, 1.87, 31.52], [-5.18, 8.0, 31.49], [0.25, 1.38, 31.34], [-5.69, 0.14, 30.58], [-2.31, 7.07, 31.13], [-4.94, 5.01, 30.54], [-6.18, 6.7, 30.61]], "largest_force_eV_per_A": 0.037}, "run_times": ["structure search with the learned potential PET-MAD and D3 (182 atoms): 421 s on 16 vCPUs (AMD EPYC).", "r²SCAN+rVV10 potentials and edges of a bulk crystal in our DFT code, 2 runs (5 to 8 atoms): 5 to 6 s each on 16 vCPUs (AMD EPYC).", "HSE06 band edges of a bulk crystal in our DFT code, 2 runs (5 to 8 atoms): 7 to 9 s each on 16 vCPUs (AMD EPYC).", "r²SCAN+rVV10 relaxation of a slab in our DFT code, 3 runs (70 to 182 atoms): 54 to 548 s each on 16 vCPUs (AMD EPYC).", "r²SCAN+rVV10 single point of a slab in our DFT code, 3 runs (70 to 182 atoms): 61 to 606 s each on 16 vCPUs (AMD EPYC)."]}